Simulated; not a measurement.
{"material": "I4₁/a NbO₂(100) on I4₁/amd YPO₄(100)", "family": "junctions of semiconductors and insulators", "design": {"substrate": "YPO4", "film": "NbO2", "fit": 1}, "method": "One abrupt interface between two stoichiometric slabs in vacuum, at 0 K, with the film strained to the substrate. Indices are on the axes of each space group's standard setting. Each crystal was relaxed beforehand in r²SCAN+rVV10 in VASP. The learned potential PET-MAD ranked its faces and endings, and with D3 chose the arrangement, and but for magnetic metals and some other magnets set the film's thinning and inner displacements and each slab's far face, which DFT holds as they are. r²SCAN+rVV10 in our DFT code (PAW, 480 eV, dipole correction) relaxed up to 6 Å on each side of the interface, and the same atoms of each slab alone, for up to three pairs of endings. The values are those of the pair with the highest work of separation less the cost of its two cuts, which is the potential's less what the bare slabs gain in DFT. Band edges are those of the unstrained bulk crystals in HSE06, plus any spin–orbit shift from r²SCAN in VASP, lined up by the atoms' potentials in each slab's middle, and followed to the interface along any field there.", "check_against_measurements": {"summary": "The valence offsets were compared with published measurements on 103 pairs, whatever face was measured, and the conduction offsets on 40, many of them derived from measured gaps. They were 0.91 and 0.93 eV off (root mean square). Half of the valence offsets were within 0.38 eV, but 19 missed by over 1 eV, and the worst by 3.9 eV. Sorted afterwards, those with a face that is said to be made neutral by a partly filled plane, or with a warning of a field, did no better than predicting no change, and those with a gap of over 6 eV were about 1.2 eV off. The work and the dipole are unchecked. About a fifth of the library was added after this comparison: most of its magnets, ordered alloys and semimetals, every crystal of over 24 atoms, and those with Pr, Nd or a noble gas.", "properties": {"valence offset": {"bar": "missed, with a mean error in a change of 0.92 eV, against a bar of 0.35 and 1.76 for predicting no change", "least_change_taken_as_resolved": "0.95 eV"}, "conduction offset": {"bar": "missed, with a mean error in a change of 0.70 eV, against a bar of 0.35 and 1.42 for predicting no change", "least_change_taken_as_resolved": "0.95 eV"}}}, "known_limit": "Our DFT code often warns that a k-mesh, which is shifted off Γ, lacks the crystal's symmetry. For 107 bulk crystals with that warning, the HSE06 gaps were within 0.1 eV of VASP's. Its effect on the slabs is untested.", "warnings": ["Only those faces of NbO₂ that have small cells were tried, so it may have one of lower energy.", "Nothing tests how far the two crystals would react in time, or whether this interface could be grown. Other faces, endings or oxygen contents can give very different values."], "caution": "Some of these results are doubtful; see the notes after them.", "substrate": {"formula": "YPO4", "space_group": "I4_1/amd", "lattice_lengths_A": [6.861, 6.861, 6.022], "face": "(100)", "cells_in_the_ending": 1, "outer_planes_before_relaxing": "O₂, Y₂P₂O₄ at 1.2 Å, O₂ at 2.4 Å", "on_the_relaxed_bare_face": "each element's outermost atom lies at a depth of 0.0 Å for O, 1.1 Å for P and 1.2 Å for Y", "hse06_gap_eV": 7.87, "r2scan_rvv10_gap_without_spin_orbit_coupling_eV": 6.61, "spin_orbit_coupling_included": true, "bare_ionisation_energy_eV": 8.81, "bare_electron_affinity_eV": 0.94}, "film": {"formula": "NbO2", "space_group": "I4_1/a", "lattice_lengths_A": [13.685, 13.685, 5.986], "face": "(100)", "cells_in_the_ending": 1, "outer_planes_before_relaxing": "O₄, Nb₈O₈ at 1.5 Å, O₄ at 3.0 Å", "on_the_relaxed_bare_face": "each element's outermost atom lies at a depth of 0.0 Å for O and 1.1 Å for Nb", "note": "The lattice lengths are the unstrained crystal's, and the bare levels the strained film's.", "hse06_gap_eV": 1.52, "r2scan_rvv10_gap_without_spin_orbit_coupling_eV": 0.72, "spin_orbit_coupling_included": true, "bare_ionisation_energy_eV": 4.87, "bare_electron_affinity_eV": 3.36}, "fit": "1 cell of NbO₂(100) on 2 of YPO₄(100), with [001] along [001], in 82.6 Å² and 336 atoms; the film is strained by +0.6% and +0.3% in the plane and −0.3% along its normal", "values": {"valence_offset_eV": 3.81, "conduction_offset_eV": -2.54, "work_of_separation_J_per_m2": 0.72, "shortest_distance_across_A": 2.22, "interface_dipole_eV": -0.12, "alignment": "straddling (type I), with the lower conduction edge in NbO₂ and the higher valence edge in NbO₂"}, "standard_errors": {"valence_offset_eV": 0.02, "conduction_offset_eV": 0.02, "interface_dipole_eV": 0.03}, "definitions": {"valence_offset_eV": "The film's valence edge less the substrate's.", "conduction_offset_eV": "The film's conduction edge less the substrate's.", "work_of_separation_J_per_m2": "The energy to part the interface into two relaxed slabs, with the film still strained.", "shortest_distance_across_A": "The shortest distance between an atom of the substrate and one of the film.", "interface_dipole_eV": "How far joining raises the film's levels against the substrate's, from where a common vacuum level puts them.", "standard_errors": "Rough allowances for tied endings, a field in a slab, charge in r²SCAN's bands or a semimetal's gap on the k-mesh. They aren't statistical, and leave out the method's own error."}, "search": ["the learned potential PET-MAD, with D3's dispersion, relaxed 32 placings of 2 pairs of endings, and has a work of separation of 0.86 J/m² for this one", "YPO₄ ends, before relaxing and in one cell of its face, in O₂, Y₂P₂O₄ at 1.2 Å, O₂ at 2.4 Å", "NbO₂ ends, before relaxing and in one cell of its face, in O₄, Nb₈O₈ at 1.5 Å, O₄ at 3.0 Å"], "other_endings": ["in the same DFT with NbO₂ ending in another arrangement of the same planes, which ranks 0.02 J/m² behind: valence offset +3.84 eV, conduction offset −2.51 eV, dipole −0.07 eV and work of separation 0.72 J/m², with a bare ionisation energy of 4.89 eV for NbO₂ and Nb–O nearest across (its joined cell's furthest atom, of O, moved 0.61 Å; less sure, for next to no gap in the joined cell and states deep in a bare slab's gap)", "another pair of endings ties with the first, in this ranking or in the potential's alone, so its values could have come first"], "bonding": "shortest distance across 2.22 Å (Nb–O, the film's atom first); contacts within 1.17 times their covalent radii and 0.7 Å of both atoms' shortest: Nb–O 4.8 per nm² at 2.22–2.35 Å, O–Y 2.4 per nm² at 2.29–2.33 Å, Nb–Y 1.2 per nm² at 4.11 Å", "structure": {"cell_A": [[6.022, 0.0, 0.0], [0.0, 13.722, 0.0], [0.0, 0.0, 60.48]], "symbols": "O O Y Y P P O O O O O O O O Y Y P P O O O O O O O O Y Y P P O O O O O O O O Y Y P P O O O O O O O O Y Y P P O O O O O O O O Y Y P P O O O O O O O O Y Y P P O O O O O O O O Y Y P P O O O O O O O O Y Y P P O O O O O O O O Y Y P P O O O O O O O O Y Y P P O O O O O O O O Y Y P P O O O O O O O O O O Nb Nb O O Nb Nb O O Nb Nb O O O O Nb Nb O O O O O O O O Nb Nb O O O O Nb Nb O O Nb Nb O O Nb Nb O O O O O O O O Nb Nb O O Nb Nb O O Nb Nb O O O O Nb Nb O O O O O O O O Nb Nb O O O O Nb Nb O O Nb Nb O O Nb Nb O O O O O O O O Nb Nb Nb Nb O O O O Nb Nb O O O O Nb Nb O O O O O O O O Nb Nb O O O O Nb Nb O O Nb Nb O O Nb Nb O O O O O O O O Nb Nb O O Nb Nb O O Nb Nb O O O O Nb Nb O O O O O O O O Nb Nb O O O O Nb Nb O O Nb Nb O O Nb Nb O O O O", "substrate_atoms": 144, "positions_from_the_learned_potential_A": [[5.03, 3.43, 6.68], [5.51, 13.72, 6.68], [1.41, 13.72, 7.92], [3.1, 3.43, 7.92], [0.02, 3.43, 7.8], [4.5, 13.72, 7.8], [1.02, 2.24, 7.79], [3.49, 1.19, 7.79], [1.02, 4.62, 7.78], [3.49, 5.67, 7.79], [5.39, 13.72, 9.09], [5.15, 3.43, 9.09], [2.03, 13.72, 10.1], [2.48, 3.43, 10.1], [4.53, 3.43, 11.3], [6.0, 0.0, 11.3], [3.0, 13.72, 11.3], [1.51, 3.43, 11.31], [3.96, 5.66, 11.31], [0.56, 4.64, 11.31], [3.96, 1.21, 11.31], [0.56, 2.23, 11.31], [2.46, 3.43, 12.51], [2.05, 0.0, 12.51], [5.07, 3.43, 13.54], [5.47, 0.0, 13.54], [1.51, 6.86, 14.74], [3.01, 3.43, 14.74], [0.0, 3.43, 14.74], [4.52, 0.0, 14.74], [0.96, 2.23, 14.74], [3.56, 1.2, 14.74], [0.96, 4.63, 14.74], [3.56, 5.66, 14.74], [5.47, 0.0, 15.95], [5.07, 3.43, 15.95], [2.05, 0.0, 16.97], [2.46, 3.43, 16.97], [4.52, 3.43, 18.17], [0.0, 0.0, 18.17], [3.01, 0.0, 18.17], [1.51, 3.43, 18.17], [3.97, 5.66, 18.17], [0.55, 4.63, 18.17], [3.97, 1.2, 18.17], [0.55, 2.23, 18.17], [2.46, 3.43, 19.38], [2.05, 0.0, 19.38], [5.07, 3.43, 20.4], [5.47, 0.0, 20.4], [1.52, 6.86, 21.57], [3.01, 3.43, 21.55], [6.02, 3.43, 21.6], [4.52, 0.0, 21.6], [0.95, 2.22, 21.62], [3.56, 1.2, 21.63], [0.95, 4.64, 21.61], [3.56, 5.66, 21.61], [5.48, 0.0, 22.82], [5.05, 3.43, 22.81], [2.11, 13.67, 23.92], [2.44, 3.52, 23.76], [4.49, 3.45, 25.03], [0.02, 0.05, 24.97], [2.99, 13.71, 25.18], [1.49, 3.51, 24.96], [4.02, 5.72, 25.36], [0.46, 4.67, 25.0], [3.92, 1.21, 25.2], [0.58, 2.26, 24.98], [2.52, 3.68, 26.09], [1.93, 13.64, 26.33], [5.03, 10.29, 6.68], [5.51, 6.86, 6.68], [1.41, 6.86, 7.92], [3.1, 10.29, 7.92], [0.02, 10.29, 7.8], [4.5, 6.86, 7.8], [1.02, 9.11, 7.79], [3.49, 8.05, 7.79], [1.02, 11.48, 7.78], [3.49, 12.54, 7.79], [5.39, 6.86, 9.09], [5.15, 10.29, 9.09], [2.03, 6.86, 10.1], [2.48, 10.29, 10.1], [4.53, 10.29, 11.3], [6.0, 6.86, 11.3], [3.0, 6.86, 11.3], [1.51, 10.29, 11.31], [3.96, 12.52, 11.31], [0.56, 11.5, 11.31], [3.96, 8.07, 11.31], [0.56, 9.09, 11.31], [2.46, 10.29, 12.51], [2.05, 6.86, 12.51], [5.07, 10.29, 13.54], [5.47, 6.86, 13.54], [1.51, 13.72, 14.74], [3.01, 10.29, 14.74], [0.0, 10.29, 14.74], [4.52, 6.86, 14.74], [0.96, 9.09, 14.74], [3.56, 8.06, 14.74], [0.96, 11.5, 14.74], [3.56, 12.52, 14.74], [5.47, 6.86, 15.95], [5.07, 10.29, 15.95], [2.05, 6.86, 16.97], [2.46, 10.29, 16.97], [4.52, 10.29, 18.17], [0.0, 6.86, 18.17], [3.01, 6.86, 18.17], [1.51, 10.29, 18.17], [3.97, 12.52, 18.17], [0.55, 11.5, 18.17], [3.97, 8.06, 18.17], [0.55, 9.09, 18.17], [2.46, 10.29, 19.38], [2.05, 6.86, 19.38], [5.07, 10.29, 20.4], [5.47, 6.86, 20.4], [1.52, 13.72, 21.57], [3.01, 10.29, 21.56], [6.02, 10.29, 21.6], [4.51, 6.86, 21.59], [0.95, 9.08, 21.62], [3.55, 8.06, 21.62], [0.94, 11.5, 21.61], [3.57, 12.52, 21.62], [5.46, 6.86, 22.81], [5.06, 10.29, 22.81], [2.11, 6.79, 23.95], [2.44, 10.37, 23.77], [4.5, 10.3, 25.06], [6.01, 6.92, 24.93], [2.95, 6.84, 25.24], [1.5, 10.35, 24.98], [4.04, 12.57, 25.3], [0.49, 11.52, 25.05], [3.89, 8.07, 25.26], [0.57, 9.12, 24.98], [2.53, 10.45, 26.11], [1.85, 6.77, 26.35], [4.43, 13.23, 53.8], [4.42, 6.37, 53.8], [1.41, 13.23, 53.78], [1.42, 6.36, 53.78], [4.63, 9.8, 52.31], [4.23, 2.93, 52.3], [2.87, 8.48, 52.63], [5.98, 1.62, 52.63], [5.92, 13.39, 52.61], [2.93, 6.53, 52.61], [5.96, 4.24, 52.61], [2.89, 11.1, 52.61], [2.93, 13.06, 52.65], [5.91, 6.2, 52.65], [2.86, 4.37, 52.72], [5.99, 11.23, 52.72], [5.98, 8.36, 52.72], [2.87, 1.5, 52.72], [1.57, 2.93, 52.13], [1.26, 9.79, 52.13], [1.41, 13.2, 51.19], [1.42, 6.34, 51.19], [4.42, 13.22, 51.2], [4.43, 6.35, 51.2], [4.15, 9.7, 50.52], [4.7, 2.82, 50.52], [1.48, 9.77, 50.31], [1.35, 2.91, 50.32], [1.21, 6.26, 49.16], [1.62, 13.12, 49.16], [2.86, 0.98, 49.16], [5.97, 7.84, 49.16], [5.91, 4.76, 49.08], [2.94, 11.62, 49.08], [5.72, 9.82, 49.12], [3.13, 2.96, 49.12], [2.93, 4.93, 49.15], [5.91, 11.79, 49.15], [3.03, 9.52, 48.92], [5.82, 2.66, 48.92], [5.97, 0.74, 49.12], [2.89, 7.61, 49.12], [4.29, 13.16, 48.95], [4.56, 6.29, 48.95], [1.43, 9.76, 47.69], [1.4, 2.9, 47.69], [4.37, 9.77, 47.53], [4.49, 2.91, 47.53], [1.48, 6.38, 47.18], [1.36, 13.23, 47.18], [4.41, 6.39, 47.02], [4.44, 13.25, 47.02], [1.6, 2.97, 45.78], [1.23, 9.83, 45.78], [5.91, 1.6, 45.66], [2.93, 8.47, 45.66], [2.77, 6.57, 45.65], [0.06, 13.43, 45.65], [2.93, 11.21, 45.65], [5.93, 4.35, 45.65], [0.09, 6.27, 45.64], [2.74, 13.13, 45.65], [5.88, 11.36, 45.65], [2.96, 4.5, 45.65], [2.99, 1.42, 45.64], [5.87, 8.28, 45.64], [4.59, 9.84, 45.51], [4.26, 2.98, 45.51], [4.4, 6.38, 44.3], [4.45, 13.24, 44.3], [1.49, 6.39, 44.11], [1.34, 13.25, 44.11], [1.34, 2.89, 43.78], [1.49, 9.76, 43.78], [4.45, 2.91, 43.59], [4.4, 9.77, 43.59], [4.27, 13.17, 42.38], [4.59, 6.3, 42.38], [5.86, 7.87, 42.25], [2.99, 1.01, 42.24], [2.97, 11.65, 42.24], [5.9, 4.79, 42.24], [2.74, 3.02, 42.24], [0.09, 9.88, 42.24], [5.93, 11.79, 42.24], [2.92, 4.93, 42.23], [0.06, 2.72, 42.23], [2.77, 9.58, 42.24], [2.94, 7.68, 42.23], [5.92, 0.82, 42.23], [1.23, 6.32, 42.11], [1.6, 13.18, 42.11], [4.44, 2.9, 40.87], [4.42, 9.76, 40.87], [1.36, 2.91, 40.71], [1.47, 9.77, 40.71], [4.49, 13.24, 40.35], [4.37, 6.37, 40.35], [1.4, 13.25, 40.2], [1.43, 6.39, 40.2], [4.61, 9.83, 38.96], [4.24, 2.97, 38.96], [5.78, 13.43, 38.83], [3.07, 6.56, 38.83], [2.9, 8.47, 38.84], [5.95, 1.61, 38.84], [5.94, 4.35, 38.83], [2.92, 11.21, 38.83], [3.1, 13.13, 38.82], [5.75, 6.27, 38.82], [2.87, 4.5, 38.83], [5.97, 11.36, 38.83], [6.0, 8.28, 38.82], [2.86, 1.42, 38.82], [1.58, 2.98, 38.68], [1.25, 9.84, 38.68], [1.39, 13.24, 37.48], [1.44, 6.38, 37.48], [4.5, 13.25, 37.29], [4.35, 6.39, 37.29], [4.35, 9.75, 36.95], [4.5, 2.89, 36.95], [1.44, 9.77, 36.77], [1.39, 2.9, 36.77], [1.25, 6.31, 35.56], [1.58, 13.16, 35.56], [2.85, 1.01, 35.42], [6.0, 7.87, 35.42], [5.98, 4.79, 35.41], [2.89, 11.65, 35.41], [5.75, 9.88, 35.42], [3.11, 3.02, 35.42], [2.92, 4.93, 35.41], [5.94, 11.79, 35.41], [3.07, 9.58, 35.41], [5.78, 2.72, 35.41], [5.95, 0.82, 35.41], [2.91, 7.68, 35.41], [4.24, 13.18, 35.28], [4.61, 6.32, 35.28], [1.43, 9.76, 34.05], [1.4, 2.9, 34.04], [4.37, 9.77, 33.89], [4.49, 2.91, 33.89], [1.48, 6.38, 33.53], [1.36, 13.23, 33.53], [4.41, 6.39, 33.38], [4.44, 13.25, 33.38], [1.56, 2.94, 32.12], [1.25, 9.82, 32.05], [5.89, 1.61, 31.82], [2.93, 8.46, 31.96], [2.76, 6.53, 32.04], [0.08, 13.38, 32.04], [2.92, 11.19, 32.03], [5.92, 4.31, 31.93], [0.12, 6.26, 32.04], [2.72, 13.11, 32.06], [5.87, 11.38, 31.98], [2.92, 4.49, 32.02], [2.95, 1.4, 31.95], [5.87, 8.24, 31.93], [4.59, 9.82, 31.88], [4.21, 2.96, 31.91], [4.44, 6.26, 30.73], [4.4, 13.19, 30.73], [1.51, 6.36, 30.44], [1.37, 13.25, 30.45], [1.52, 3.03, 29.94], [1.58, 9.91, 30.01], [4.23, 3.02, 29.87], [4.21, 9.85, 29.91], [4.32, 13.21, 28.92], [4.58, 6.33, 28.91], [5.82, 7.88, 28.86], [3.08, 1.04, 28.51], [2.96, 11.76, 28.4], [5.99, 4.86, 28.5], [2.87, 3.09, 28.19], [5.95, 9.95, 28.95], [5.95, 11.93, 28.49], [2.95, 5.07, 28.41], [5.94, 2.81, 28.89], [2.91, 9.71, 28.24], [3.09, 7.7, 28.51], [5.83, 0.79, 28.61], [1.29, 6.43, 28.55], [1.66, 13.29, 28.55], [4.59, 3.0, 27.32], [4.61, 9.83, 27.35], [1.19, 2.51, 27.54], [1.17, 9.39, 27.61]], "relaxed_positions_A": [[5.03, 3.43, 6.68], [5.51, 13.72, 6.68], [1.41, 13.72, 7.92], [3.1, 3.43, 7.92], [0.02, 3.43, 7.8], [4.5, 13.72, 7.8], [1.02, 2.24, 7.79], [3.49, 1.19, 7.79], [1.02, 4.62, 7.78], [3.49, 5.67, 7.79], [5.39, 13.72, 9.09], [5.15, 3.43, 9.09], [2.03, 13.72, 10.1], [2.48, 3.43, 10.1], [4.53, 3.43, 11.3], [6.0, 0.0, 11.3], [3.0, 13.72, 11.3], [1.51, 3.43, 11.31], [3.96, 5.66, 11.31], [0.56, 4.64, 11.31], [3.96, 1.21, 11.31], [0.56, 2.23, 11.31], [2.46, 3.43, 12.51], [2.05, 0.0, 12.51], [5.07, 3.43, 13.54], [5.47, 0.0, 13.54], [1.51, 6.86, 14.74], [3.01, 3.43, 14.74], [0.0, 3.43, 14.74], [4.52, 0.0, 14.74], [0.96, 2.23, 14.74], [3.56, 1.2, 14.74], [0.96, 4.63, 14.74], [3.56, 5.66, 14.74], [5.47, 0.0, 15.95], [5.07, 3.43, 15.95], [2.05, 0.0, 16.97], [2.46, 3.43, 16.97], [4.52, 3.43, 18.17], [0.0, 0.0, 18.17], [3.01, 0.0, 18.17], [1.51, 3.43, 18.17], [3.97, 5.66, 18.17], [0.55, 4.63, 18.17], [3.97, 1.2, 18.17], [0.55, 2.23, 18.17], [2.46, 3.43, 19.38], [2.05, 0.0, 19.38], [5.07, 3.43, 20.4], [5.47, 0.0, 20.4], [1.51, 6.86, 21.63], [3.02, 3.43, 21.58], [6.02, 3.42, 21.61], [4.52, -0.0, 21.6], [0.96, 2.21, 21.59], [3.56, 1.2, 21.62], [0.95, 4.63, 21.6], [3.56, 5.65, 21.61], [5.48, -0.0, 22.82], [5.07, 3.41, 22.81], [2.1, 13.66, 23.9], [2.44, 3.45, 23.74], [4.52, 3.42, 25.08], [0.01, 0.01, 24.98], [2.98, 13.69, 25.16], [1.5, 3.46, 24.96], [4.0, 5.67, 25.2], [0.49, 4.62, 25.0], [3.93, 1.18, 25.2], [0.59, 2.21, 24.98], [2.55, 3.6, 26.06], [1.93, 13.63, 26.3], [5.03, 10.29, 6.68], [5.51, 6.86, 6.68], [1.41, 6.86, 7.92], [3.1, 10.29, 7.92], [0.02, 10.29, 7.8], [4.5, 6.86, 7.8], [1.02, 9.11, 7.79], [3.49, 8.05, 7.79], [1.02, 11.48, 7.78], [3.49, 12.54, 7.79], [5.39, 6.86, 9.09], [5.15, 10.29, 9.09], [2.03, 6.86, 10.1], [2.48, 10.29, 10.1], [4.53, 10.29, 11.3], [6.0, 6.86, 11.3], [3.0, 6.86, 11.3], [1.51, 10.29, 11.31], [3.96, 12.52, 11.31], [0.56, 11.5, 11.31], [3.96, 8.07, 11.31], [0.56, 9.09, 11.31], [2.46, 10.29, 12.51], [2.05, 6.86, 12.51], [5.07, 10.29, 13.54], [5.47, 6.86, 13.54], [1.51, 13.72, 14.74], [3.01, 10.29, 14.74], [0.0, 10.29, 14.74], [4.52, 6.86, 14.74], [0.96, 9.09, 14.74], [3.56, 8.06, 14.74], [0.96, 11.5, 14.74], [3.56, 12.52, 14.74], [5.47, 6.86, 15.95], [5.07, 10.29, 15.95], [2.05, 6.86, 16.97], [2.46, 10.29, 16.97], [4.52, 10.29, 18.17], [0.0, 6.86, 18.17], [3.01, 6.86, 18.17], [1.51, 10.29, 18.17], [3.97, 12.52, 18.17], [0.55, 11.5, 18.17], [3.97, 8.06, 18.17], [0.55, 9.09, 18.17], [2.46, 10.29, 19.38], [2.05, 6.86, 19.38], [5.07, 10.29, 20.4], [5.47, 6.86, 20.4], [1.52, 13.71, 21.61], [3.01, 10.28, 21.6], [6.01, 10.29, 21.62], [4.52, 6.86, 21.61], [0.95, 9.08, 21.6], [3.55, 8.06, 21.62], [0.95, 11.5, 21.6], [3.56, 12.52, 21.61], [5.47, 6.86, 22.82], [5.06, 10.29, 22.82], [2.07, 6.8, 23.9], [2.44, 10.34, 23.77], [4.49, 10.26, 25.13], [6.02, 6.88, 25.04], [2.96, 6.82, 25.16], [1.48, 10.32, 24.98], [4.02, 12.54, 25.26], [0.48, 11.5, 25.02], [3.9, 8.04, 25.19], [0.56, 9.09, 24.98], [2.5, 10.43, 26.12], [1.92, 6.76, 26.3], [4.37, 13.29, 53.83], [4.36, 6.43, 53.83], [1.35, 13.28, 53.81], [1.36, 6.42, 53.81], [4.57, 9.86, 52.34], [4.17, 2.99, 52.33], [2.81, 8.54, 52.66], [5.92, 1.68, 52.66], [5.86, 13.45, 52.64], [2.87, 6.59, 52.64], [5.9, 4.3, 52.64], [2.83, 11.16, 52.64], [2.87, 13.12, 52.68], [5.86, 6.26, 52.68], [2.81, 4.43, 52.75], [5.93, 11.29, 52.75], [5.92, 8.42, 52.75], [2.81, 1.56, 52.75], [1.51, 2.99, 52.16], [1.2, 9.85, 52.16], [1.35, 13.25, 51.22], [1.36, 6.4, 51.22], [4.36, 13.28, 51.23], [4.37, 6.41, 51.23], [4.09, 9.76, 50.55], [4.65, 2.88, 50.55], [1.42, 9.83, 50.34], [1.29, 2.97, 50.35], [1.15, 6.32, 49.19], [1.56, 13.18, 49.19], [2.81, 1.04, 49.19], [5.91, 7.9, 49.19], [5.85, 4.82, 49.11], [2.88, 11.68, 49.11], [5.66, 9.88, 49.15], [3.07, 3.02, 49.15], [2.87, 4.99, 49.18], [5.85, 11.85, 49.18], [2.97, 9.58, 48.95], [5.76, 2.72, 48.95], [5.91, 0.8, 49.15], [2.83, 7.66, 49.15], [4.23, 13.22, 48.98], [4.5, 6.35, 48.98], [1.37, 9.82, 47.72], [1.34, 2.95, 47.72], [4.31, 9.83, 47.56], [4.43, 2.97, 47.56], [1.42, 6.43, 47.21], [1.3, 13.29, 47.21], [4.36, 6.45, 47.05], [4.38, 13.31, 47.05], [1.54, 3.03, 45.81], [1.17, 9.89, 45.81], [5.86, 1.66, 45.69], [2.88, 8.53, 45.69], [2.71, 6.62, 45.68], [0.0, 13.48, 45.68], [2.87, 11.27, 45.68], [5.87, 4.41, 45.68], [0.03, 6.33, 45.68], [2.68, 13.19, 45.68], [5.82, 11.42, 45.68], [2.9, 4.56, 45.68], [2.93, 1.48, 45.68], [5.81, 8.34, 45.67], [4.53, 9.9, 45.54], [4.21, 3.04, 45.54], [4.34, 6.44, 44.33], [4.39, 13.3, 44.33], [1.43, 6.45, 44.14], [1.28, 13.31, 44.14], [1.28, 2.95, 43.81], [1.43, 9.81, 43.81], [4.39, 2.97, 43.62], [4.34, 9.82, 43.62], [4.21, 13.23, 42.41], [4.53, 6.36, 42.41], [5.8, 7.93, 42.28], [2.93, 1.06, 42.27], [2.91, 11.71, 42.27], [5.84, 4.85, 42.27], [2.68, 3.08, 42.27], [0.04, 9.94, 42.27], [5.87, 11.85, 42.27], [2.87, 4.99, 42.26], [-0.0, 2.78, 42.26], [2.71, 9.64, 42.27], [2.88, 7.74, 42.26], [5.86, 0.88, 42.26], [1.17, 6.38, 42.14], [1.54, 13.24, 42.14], [4.38, 2.96, 40.9], [4.36, 9.82, 40.9], [1.3, 2.97, 40.74], [1.42, 9.83, 40.74], [4.43, 13.3, 40.38], [4.31, 6.43, 40.39], [1.34, 13.31, 40.23], [1.37, 6.45, 40.23], [4.55, 9.89, 38.99], [4.18, 3.03, 38.99], [5.72, 13.49, 38.86], [3.01, 6.62, 38.86], [2.84, 8.52, 38.87], [5.89, 1.67, 38.87], [5.88, 4.41, 38.86], [2.86, 11.27, 38.86], [3.04, 13.19, 38.85], [5.69, 6.33, 38.85], [2.81, 4.56, 38.86], [5.91, 11.42, 38.86], [5.94, 8.34, 38.85], [2.8, 1.48, 38.85], [1.52, 3.04, 38.72], [1.19, 9.9, 38.71], [1.33, 13.3, 37.51], [1.38, 6.44, 37.51], [4.44, 13.31, 37.32], [4.29, 6.45, 37.32], [4.29, 9.81, 36.98], [4.44, 2.95, 36.99], [1.38, 9.83, 36.8], [1.33, 2.96, 36.8], [1.2, 6.37, 35.59], [1.52, 13.22, 35.59], [2.79, 1.07, 35.46], [5.94, 7.93, 35.45], [5.92, 4.85, 35.44], [2.83, 11.71, 35.44], [5.69, 9.94, 35.45], [3.05, 3.07, 35.45], [2.86, 4.99, 35.44], [5.88, 11.85, 35.44], [3.01, 9.64, 35.44], [5.72, 2.78, 35.44], [5.89, 0.87, 35.44], [2.85, 7.74, 35.44], [4.18, 13.24, 35.32], [4.56, 6.37, 35.31], [1.37, 9.82, 34.08], [1.34, 2.95, 34.07], [4.31, 9.83, 33.92], [4.43, 2.97, 33.92], [1.42, 6.43, 33.56], [1.3, 13.29, 33.56], [4.36, 6.45, 33.41], [4.38, 13.31, 33.41], [1.44, 2.98, 32.16], [1.17, 9.87, 32.05], [5.8, 1.66, 31.86], [2.86, 8.48, 31.96], [2.7, 6.58, 32.02], [0.02, 13.39, 32.05], [2.9, 11.25, 32.09], [5.83, 4.32, 31.98], [0.03, 6.31, 32.08], [2.67, 13.13, 32.09], [5.78, 11.46, 32.01], [2.83, 4.51, 32.04], [2.87, 1.46, 32.02], [5.82, 8.26, 32.04], [4.55, 9.85, 31.9], [4.13, 3.0, 31.96], [4.42, 6.31, 30.72], [4.33, 13.28, 30.73], [1.32, 6.39, 30.51], [1.37, 13.31, 30.48], [1.48, 2.99, 30.01], [1.57, 10.08, 30.02], [4.13, 3.03, 29.93], [4.12, 9.96, 29.92], [4.27, 13.3, 28.92], [4.51, 6.45, 28.84], [5.79, 7.99, 29.06], [2.98, 1.08, 28.48], [2.93, 11.87, 28.37], [5.91, 4.89, 28.74], [2.8, 3.19, 28.23], [5.88, 10.0, 29.06], [5.9, 12.01, 28.5], [2.84, 5.13, 28.46], [5.86, 2.91, 28.99], [2.83, 9.76, 28.27], [2.96, 7.81, 28.59], [5.83, 0.86, 28.55], [1.15, 6.5, 28.5], [1.57, 13.34, 28.56], [4.53, 3.06, 27.38], [4.54, 9.86, 27.39], [1.07, 2.82, 27.56], [1.09, 9.45, 27.65]], "largest_force_eV_per_A": 0.072}, "notes_on_the_results": {"warnings": ["Alone, the slab of NbO₂ has states deep in its gap, as a face that isn't fully reconstructed does. Its bare levels, the dipole and the work may therefore be far from a real surface's, and so may the line-up where the crystals hardly bond.", "The joined cell has next to no gap in r²SCAN, so the offsets depend on how the states there are filled."]}, "run_times": ["structure search with the learned potential PET-MAD and D3 (336 atoms): 2,168 s on 16 vCPUs (AMD EPYC).", "r²SCAN+rVV10 potentials and edges of a bulk crystal in our DFT code, 2 runs (12 to 48 atoms): 15 to 22 s each on 16 vCPUs (AMD EPYC, Intel Xeon).", "HSE06 band edges of a bulk crystal in our DFT code (12 atoms): 9 s on 16 vCPUs (AMD EPYC).", "HSE06 band edges of a bulk crystal in our DFT code (48 atoms): 22 s on 60 vCPUs (AMD EPYC).", "r²SCAN+rVV10 relaxation of a slab in our DFT code, 2 runs (336 atoms): 2,138 to 3,692 s each on 60 vCPUs (AMD EPYC, Intel Xeon).", "r²SCAN+rVV10 single point of a slab in our DFT code, 2 runs (336 atoms): 220 to 265 s each on 60 vCPUs (AMD EPYC).", "r²SCAN+rVV10 relaxation of a slab in our DFT code, 3 runs (144 to 192 atoms): 136 to 1,310 s each on 16 vCPUs (AMD EPYC, Intel Xeon).", "r²SCAN+rVV10 single point of a slab in our DFT code, 3 runs (144 to 192 atoms): 77 to 136 s each on 16 vCPUs (AMD EPYC, Intel Xeon)."]}